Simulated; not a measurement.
{"property": "how strain changes a point defect's energies", "host": "monoclinic HfO2", "formula": "HfO2", "defect": "Ba on a site of Hf paired with an interstitial F", "symbol": "Ba_Hf–F_i", "method": "Plane-wave PAW DFT, in a supercell of 144 sites with one k-point away from Γ, Gaussian smearing of 0.01 eV and no symmetry, at 0 K and without vibrations, dispersion or spin–orbit coupling. Each charge starts from its own lowest site, structure and spin, which a search of many sites, rebonded shapes and random moves had found in r²SCAN and HSE06, without strain and with an older build. HSE06 relaxed the atoms to 0.005 eV/Å without strain, and to 0.01 at each strain of the series. DD-r²SCAN and r²SCAN each moved the atoms again, without strain. Each method has its own lattice and elastic constants, and its cutoff's middle is 510 eV in HSE06, 570 eV in DD-r²SCAN and 570 eV in r²SCAN. DD-r²SCAN is a dielectric-dependent global hybrid on r²SCAN, whose 22.0% of exact exchange is the inverse of r²SCAN's optical permittivity. Each relaxed cell was searched for lower electronic states. A strained one starts from the unstrained structure and magnetic order, so another form may come lower under strain. Dipoles come from the stress less the perfect supercell's, averaged over the defect's own symmetry. Charged formation energies have Kumagai and Oba's correction, with r²SCAN's static permittivity and its slope in the strain. Their dipoles take the band edge's own slope, in place of the program's estimated offset.", "known_error": "Against measurements, and as a share of their mean size, HSE06 missed the volumes of 12 dopants in Si, Ge, GaAs and diamond by 20% on average, the pressure shifts of 16 levels in Si, Ge, GaAs and InP by 19%, and the traceless dipoles of 6 defects in Si and diamond by 26%, with every clear sign right. Most of those levels' shifts are largely the band's own. No other host was checked, and so no oxide or nitride.", "definitions": "Strain and stress are positive in tension. The conventional cell's a lies along x and its b in the plane of x and y, and tensors are listed as xx, yy, zz, yz, xz and xy. The elastic dipole is minus the formation energy's slope in the strain, with the atoms' chemical potentials fixed. The relaxation volume is that energy's slope in the pressure, where 1 Å³ is 6.24 meV/GPa. It's the crystal's change of volume at a fixed number of sites. An atom's listed neighbours are only its nearest, and may leave out bonds that are over about a tenth longer. A charged defect's values depend on where its electrons go, and have the Fermi level tied to the valence band's top unless they name the conduction band. Where a strain splits either edge, dipoles and slopes take its mean, while the series takes the highest valence state and the lowest conduction one. Under biaxial strain the crystal is a film on the named plane with a free face, and under uniaxial stress a bar along the named direction with free sides, both by linear elasticity. The values hold only for the printed form and its copies under the host's symmetry. Any form on an unlike site or along an unlike bond wasn't strained, though it can lie close in energy and have slopes of the other sign.", "notes": ["By the search it can also take the charge 0, at which it wasn't strained.", "At a biaxial strain of -2% in HSE06, the charge -3 may have changed its form, as an atom moved 0.42 Å.", "At a biaxial strain of -1% in HSE06, the charge -3 may have changed its form, as an atom moved 0.35 Å and its energy is 20 meV higher than the stresses account for."], "host_crystal": {"space_group": "P2_1/c", "a_b_c_Å": {"HSE06": [5.127, 5.174, 5.302], "DD-r²SCAN": [5.102, 5.164, 5.274], "r²SCAN": [5.113, 5.182, 5.295]}, "β_in_HSE06_degrees": 99.6, "volume_per_atom_Å3": {"HSE06": 11.56, "DD-r²SCAN": 11.42, "r²SCAN": 11.53}, "bulk_modulus_GPa": {"HSE06": 209, "DD-r²SCAN": 202, "r²SCAN": 195}, "elastic_constants_in_HSE06_GPa": {"C11": 358, "C12": 180, "C13": 107, "C15": 45, "C22": 421, "C23": 174, "C25": -9, "C33": 305, "C35": 2, "C44": 97, "C46": -11, "C55": 101, "C66": 141}, "band_gap_eV": {"HSE06": 5.72, "DD-r²SCAN": 6.59, "r²SCAN": 4.59}, "gap_under_pressure_meV_per_GPa": {"HSE06": 0.4, "DD-r²SCAN": 7.8, "r²SCAN": 5.4}, "dipole_to_add_per_unit_charge_for_the_conduction_band_in_HSE06_eV": [0.9, 1.7, -2.1, 0.0, -2.7, 0.0]}, "states": [{"charge": -1, "net_spin_μB": 0, "structure_in_HSE06": {"point_group_within_0.1_Å": "1", "in_words": "One Ba has 7 O at 2.39 to 2.71 Å, 1 F at 2.40 Å and 2 Hf at 3.40 to 3.44 Å, and lies 0.24 Å from a site of Hf, which in the perfect crystal has 7 neighbours at a mean 2.15 Å. One F has 2 Hf at 2.15 to 2.27 Å, 2 O at 2.27 to 2.39 Å, 1 Ba at 2.40 Å and 1 O at 2.55 Å, and lies 0.94 Å from a site of O, which in the perfect crystal has 3 neighbours at a mean 2.08 Å. One O lies between the sites, with 1 O at 1.45 Å and 1 Hf at 2.10 Å. The host's other largest moves are O by 0.41 Å, O by 0.34 Å, O by 0.33 Å and O by 0.30 Å.", "nearest_atoms_Å": ["Ba 1.11 0.96 0.12", "O 0.15 -1.56 -0.14", "F -1.26 0.56 0.03", "O -0.07 -2.64 0.80", "Hf -1.84 -1.45 0.49", "Hf -1.34 0.83 -2.23", "O -2.90 -0.42 -1.20", "O -2.41 2.39 -1.00", "O 2.08 -0.54 1.72", "O 0.03 2.98 0.80", "O 2.58 -0.57 -1.24", "O 0.34 1.87 -2.10", "O 2.45 2.30 1.84", "O 2.93 2.37 -1.07", "Hf 3.53 -1.46 0.51"]}, "Bader_charges_and_volumes_in_HSE06": "Ba +1.57 e and 18.6 Å³; F -0.82 e and 9.9 Å³; O -0.69 e and 10.6 Å³; the perfect host's Hf +2.77 e and 9.8 Å³; the perfect host's O -1.39 e and 12.5 Å³", "elastic_dipole_eV": {"HSE06": [31.2, 34.4, 17.8, -0.8, 6.6, -6.3], "DD-r²SCAN": [32.0, 35.5, 18.7, -1.0, 7.1, -6.4], "r²SCAN": [31.1, 34.7, 18.2, -1.0, 7.0, -6.1]}, "relaxation_volume_Å3": {"HSE06": 18.5, "DD-r²SCAN": 18.6, "r²SCAN": 18.9}, "relaxation_volume_with_the_Fermi_level_at_the_conduction_band_Å3": {"HSE06": 18.4, "DD-r²SCAN": 17.3, "r²SCAN": 18.1}, "slopes_of_the_formation_energy": {"meV_per_%_of_biaxial_strain": {"(0 0 1)": {"HSE06": -470, "DD-r²SCAN": -476, "r²SCAN": -463}}, "meV_per_%_of_strain_under_uniaxial_stress": {"[1 0 0]": {"HSE06": -126, "DD-r²SCAN": -127, "r²SCAN": -123}}}}, {"charge": -3, "net_spin_μB": 0, "structure_in_HSE06": {"point_group_within_0.1_Å": "1", "in_words": "One Ba has 7 O at 2.38 to 2.63 Å, 1 F at 2.54 Å and 1 Hf at 3.30 Å, and lies 0.28 Å from a site of Hf, which in the perfect crystal has 7 neighbours at a mean 2.15 Å. One F lies between the sites, with 2 Hf at 2.19 to 2.29 Å, 5 O at 2.33 to 2.56 Å, 1 Ba at 2.54 Å and 1 Hf at 2.60 Å. One O lies between the sites, with 2 Hf at 1.97 to 2.06 Å and 1 Ba at 2.50 Å. A site of O, which in the perfect crystal has 3 neighbours at a mean 2.08 Å, is empty, with 1 Ba at 1.83 Å and 2 Hf at 2.02 to 2.17 Å from its middle. The host's other largest moves are O by 0.42 Å, O by 0.42 Å and O by 0.39 Å.", "nearest_atoms_Å": ["Ba -1.37 -0.71 -0.19", "O 0.09 1.01 0.87", "F 1.07 -0.45 -0.84", "Hf 1.32 1.70 -0.51", "Hf 0.89 -0.36 2.19", "Hf 1.75 -0.45 -3.03", "O 2.53 -2.02 -1.75", "O 3.05 0.63 -1.53", "O -0.43 0.85 3.17", "O -0.41 -2.79 -0.82", "O -2.40 0.82 -1.74", "O 0.63 1.20 -2.50", "O -0.68 -1.60 2.03", "O 2.00 -2.05 0.92", "O -2.87 0.83 1.22", "O -2.79 -2.04 -1.90", "Hf 3.52 -0.89 -0.09", "O -3.25 -2.09 1.03"]}, "Bader_charges_and_volumes_in_HSE06": "Ba +1.55 e and 18.6 Å³; F -0.82 e and 9.5 Å³; O -1.34 e and 11.8 Å³", "elastic_dipole_eV": {"HSE06": [37.3, 30.1, 27.4, -0.2, 3.5, -4.7], "DD-r²SCAN": [39.9, 30.5, 32.4, -0.4, 3.7, -4.5], "r²SCAN": [38.5, 30.1, 30.9, -0.3, 3.5, -4.4]}, "relaxation_volume_Å3": {"HSE06": 23.9, "DD-r²SCAN": 27.4, "r²SCAN": 27.3}, "relaxation_volume_with_the_Fermi_level_at_the_conduction_band_Å3": {"HSE06": 23.7, "DD-r²SCAN": 23.7, "r²SCAN": 24.7}, "slopes_of_the_formation_energy": {"meV_per_%_of_biaxial_strain": {"(0 0 1)": {"HSE06": -410, "DD-r²SCAN": -384, "r²SCAN": -380}}, "meV_per_%_of_strain_under_uniaxial_stress": {"[1 0 0]": {"HSE06": -206, "DD-r²SCAN": -235, "r²SCAN": -222}}}}], "levels": [{"transition": "(-1/-3)", "above_the_valence_band_eV": {"HSE06": 2.22, "DD-r²SCAN": 2.62, "r²SCAN": 1.4}, "growth_of_its_distance_from_the_valence_band_meV_per_GPa": {"HSE06": 17, "DD-r²SCAN": 28, "r²SCAN": 26}, "growth_of_its_distance_from_the_conduction_band_meV_per_GPa": {"HSE06": -16, "DD-r²SCAN": -20, "r²SCAN": -21}}], "agreement_of_the_methods": "Each of the defect's volumes and slopes has 3 methods. Of the 10 that aren't close to zero, they agree on every sign, and their range is a median 7% of the largest size. They agree on the order of the charges' volumes.", "series_in_HSE06": {"hydrostatic_pressure": {"volume_change_%": [-1.5, 0.0, 1.5], "pressure_GPa": [3.05, 0.0, -3.16], "band_gap_eV": [5.732, 5.718, 5.723], "charge_-1": {"change_in_formation_energy_meV": [363, 0, -361], "mean_distance_from_Ba_to_its_6_nearest_O_Å": [2.486, 2.496, 2.508], "mean_distance_from_F_to_its_2_nearest_Hf_Å": [2.222, 2.21, 2.201]}, "charge_-3": {"change_in_formation_energy_meV": [495, 0, -439], "mean_distance_from_Ba_to_its_7_nearest_O_Å": [2.498, 2.509, 2.521], "mean_distance_from_F_to_its_2_nearest_Hf_Å": [2.228, 2.241, 2.247]}, "(-1/-3)_above_the_valence_band_eV": [2.282, 2.216, 2.177]}, "biaxial_strain_on_(0 0 1)": {"strain_%": [-2.0, -1.0, 0.0, 1.0, 2.0], "stress_GPa": [-8.91, -4.41, 0.0, 4.24, 8.28], "volume_change_per_unit_strain": 1.08, "band_gap_eV": [5.882, 5.782, 5.718, 5.67, 5.63], "rise_of_the_valence_top_beyond_its_mean_slope_meV": [-37, -8, 0, -7, -28], "charge_-1": {"change_in_formation_energy_meV": [930, 471, 0, -464, -917], "mean_distance_from_Ba_to_its_6_nearest_O_Å": [2.472, 2.485, 2.496, 2.508, 2.52], "mean_distance_from_F_to_its_2_nearest_Hf_Å": [2.19, 2.209, 2.21, 2.206, 2.203]}, "charge_-3": {"change_in_formation_energy_meV": [725, 364, 0, -394, -772], "mean_distance_from_Ba_to_its_7_nearest_O_Å": [2.504, 2.51, 2.509, 2.518, 2.529], "mean_distance_from_F_to_its_2_nearest_Hf_Å": [2.471, 2.415, 2.241, 2.228, 2.229]}, "(-1/-3)_above_the_valence_band_eV": [2.114, 2.162, 2.216, 2.251, 2.289]}, "uniaxial_stress_along_[1 0 0]": {"strain_%": [-1.0, 0.0, 1.0], "stress_GPa": [-2.48, 0.0, 2.59], "volume_change_per_unit_strain": 0.49, "band_gap_eV": [5.737, 5.718, 5.7], "charge_-1": {"change_in_formation_energy_meV": [118, 0, -134], "mean_distance_from_Ba_to_its_6_nearest_O_Å": [2.495, 2.496, 2.499], "mean_distance_from_F_to_its_2_nearest_Hf_Å": [2.232, 2.21, 2.191]}, "charge_-3": {"change_in_formation_energy_meV": [202, 0, -204], "mean_distance_from_Ba_to_its_7_nearest_O_Å": [2.507, 2.509, 2.512], "mean_distance_from_F_to_its_2_nearest_Hf_Å": [2.246, 2.241, 2.235]}, "(-1/-3)_above_the_valence_band_eV": [2.258, 2.216, 2.181]}}, "run_times": ["HSE06 relaxation and search for lower states of the perfect supercell, in the DFT code (144 atoms): 42 s on one H200.", "HSE06 relaxation and search for lower states, in the DFT code, 2 runs (145 atoms): 45 to 53 s each on one H100.", "HSE06 relaxations and searches for lower states under strain of the perfect supercell, in the DFT code, 2 runs (144 atoms): 76 to 92 s each on one H200.", "HSE06 relaxations and searches for lower states under strain of the perfect supercell, in the DFT code (144 atoms): 138 s on one H100.", "HSE06 relaxations and searches for lower states under strain, in the DFT code, 2 runs (145 atoms): 302 to 345 s each on one H100.", "DD-r²SCAN relaxation and search for lower states of the perfect supercell, in the DFT code (144 atoms): 56 s on one H200.", "DD-r²SCAN relaxation and search for lower states, in the DFT code, 2 runs (145 atoms): 60 to 76 s each on one H100.", "r²SCAN relaxation and search for lower states of the perfect supercell, in the DFT code (144 atoms): 178 s on 16 vCPUs (AMD EPYC).", "r²SCAN relaxation and search for lower states, in the DFT code, 2 runs (145 atoms): 281 to 283 s each on 16 vCPUs (AMD EPYC 9755, Intel Xeon 6975P-C)."]}